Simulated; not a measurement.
{"formula": "FrTiPo2", "space_group": "C2/c", "property": "effective masses", "method": {"name": "r²SCAN+rVV10 without spin–orbit coupling or phonons, as the bare bands' conductivity masses, averaged over each edge's carriers at 300 K", "program": "The DFT code and BoltzTraP2 26.3.1"}, "notes": ["A carrier's mass is the harmonic mean over directions.", "The distance to the next band is the least at one k-point, among the states within 0.1 eV of the edge.", "Spin–orbit coupling on its heavy atoms can change the masses markedly.", "The moments are held in their order, which a real crystal may have lost at 300 K. Another order, even of nearly the same energy, can halve or double a heavy mass.", "Values are capped at 50 mₑ. A heavier mass is only rough, and the interpolation's noise can make it far too light.", "The remaining notes are on the crystal's structure and ground state.", "Nearly all the compounds of Fr and Po from which the hull is built are copies of like elements' compounds, so a missing competing phase is likelier than usual.", "Without a U, the gap in r²SCAN+rVV10 of a compound with moments on an open d shell can be several times too narrow.", "r²SCAN+rVV10 can choose the wrong magnetic order, or give one to a crystal that really has none."], "caution": "Some of these results are doubtful; see the notes after them.", "values": {"electron_mass_mₑ": 1.6, "electron_masses_by_direction_mₑ": {"along c": 0.54, "along b": "over 50", "normal to the bc plane": "over 50"}, "electron_density_of_states_mass_mₑ": 5.1, "effective_density_of_conduction_states_at_300_K_per_cm3": 2.9e+20, "distance_to_the_next_conduction_band_of_its_spin_eV": 0.29, "hole_mass_mₑ": 9.5, "hole_masses_by_direction_mₑ": {"along c": 3.2, "normal to the bc plane": "over 50", "along b": "over 50"}, "hole_density_of_states_mass_mₑ": 14, "effective_density_of_valence_states_at_300_K_per_cm3": 1.3e+21, "distance_to_the_next_valence_band_of_its_spin_eV": 0.01}, "structure": {"cell": {"a": 8.324, "b": 13.922, "c": 6.618, "beta": 113.49}, "sites": [["Fr", "4e", 0, 0.143, 0.25], ["Ti", "4e", 0, 0.5011, 0.25], ["Po", "8f", 0.2029, 0.3872, 0.1033]], "relaxed_in": "r²SCAN+rVV10", "starting_structure": "a guess, made by putting other elements into another crystal's structure, with its cell estimated from like compounds, by learned potentials and a fit to DFT's volumes"}, "ground_state": {"method": "r²SCAN+rVV10", "program": "dft", "energy_above_hull_meV_per_atom": 0, "magnetic_order": "antiferromagnetic"}, "notes_on_the_results": {"notes": ["Electrons: 0.54 mₑ along c, 340 along b and 800 normal to the bc plane, with a harmonic mean of 1.63. Their density-of-states mass, with all bands and valleys, is 5.08 mₑ. At the edge's own wavevector, the next band of its spin lies 0.40 eV higher. Among the states within 0.1 eV of the edge, that vertical distance falls to about 0.29 eV.", "Holes: 3.25 mₑ along c, over 280 normal to the bc plane and over 280 along b, with a harmonic mean of 9.55. Their density-of-states mass, with all bands and valleys, is 13.5 mₑ. At the edge's own wavevector, the next band of its spin lies 0.13 eV lower. Among the states within 0.1 eV of the edge, that vertical distance falls to about 0.01 eV.", "HSE06 puts a band edge in another valley, so the masses may differ from these.", "The gap of these bands, 0.95 eV, is well under HSE06's, 1.83, but HSE06 can overstate the gaps of such compounds, so either may be the nearer.", "The magnetic cell is twice as large as the crystal's primitive cell. That folds the bands, so the next band can be the same one, brought from another wavevector.", "The remaining notes are on the crystal's structure and ground state.", "The ground state's band edges weren't searched for again with spin–orbit coupling, so its gap with that may be too wide."], "on_the_method": {"known_error": "We have no test on magnets or on bands as narrow as its holes', whose masses depend strongly on the functional, and whose real carriers often hop as small polarons."}}, "run_times": {"this_property": ["r²SCAN+rVV10 single point with band energies, 6 runs (16 atoms, 64 k-points, spin-polarised): from 3.5 min (bands at 2 k-points) to 14 min (bands at 320 k-points) on 16 vCPUs (Intel Xeon), summing to 59 min.", "BoltzTraP2, band interpolation and Boltzmann transport (16 atoms, 12 bands, 556 irreducible k-points): 11 s on 4 vCPUs (AMD EPYC).", "Together these used 16 vCPU-hours."]}}